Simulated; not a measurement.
{"series": "added HF, on a rearranged form of fluorinated rutile TiO₂(110), with terminal F and bridging F", "what_changes": "the coverage", "about": "These values are gathered from the members' own records, and the series may have further members that aren't given here. A pair of members is compared in the methods that have both. The methods disagree on it if two put it in opposite orders, each by more than any stated margin, and it's otherwise too close to tell if one is within that margin. Signs are counted likewise. A percentage is null where the mean size is within the margin. Agreement between methods doesn't show that they're right.", "quantities": [{"quantity": "the mean energy of HF(g) → HF(surface, split or whole), in eV", "methods_and_checks": ["r²SCAN+rVV10, on the lowest structures that a search on learned potentials and DFT's relaxations found. A mean or a change counts from the starting surface. RPBE, rev-vdW-DF2 and HSE06 are single points on the r²SCAN+rVV10 structures and lattice, and of those only rev-vdW-DF2 has dispersion. The cell keeps the untreated lattice, so a modified layer can be strained. Energies have no zero-point, thermal or spin–orbit terms, and none is a barrier. These values haven't been checked against measurements. The starting surface is a rearranged form, which a search with nothing added found below the surface as it was first made."], "members": [{"member": "0.9 per nm², or 1/6 for each (1×1) cell of the unreconstructed face", "note": "The added atoms lie on the surface, and break none of its back bonds. Still whole: 0 of the 1 HF.", "r²SCAN+rVV10": -1.06, "RPBE": -0.24, "rev-vdW-DF2": -0.83, "HSE06": -0.68}, {"member": "1.7 per nm², or 1/3 for each (1×1) cell of the unreconstructed face", "note": "Back bonds broken in the cell: 10 (4 of them to the starting surface's bridging OH, NHₓ or F). Added atoms that lie beneath a neighbour, other than H on N, O or a halogen: 0. Atoms other than H, N, O, S and halogens that lie over 1.2 Å from the starting places that they best match: 2 Ti (up to 2.5 Å; 1 lifted by over 1.5 Å, and at most 2.0). Still whole: 0 of the 2 HF. New bonds among the surface's own atoms: 3 Ti–O and 4 Ti–F. These changes count from the rearranged start. Of the back bonds of the surface as it was first made it breaks fewer (6), so some may only undo that rearrangement.", "r²SCAN+rVV10": -0.96, "RPBE": -0.53, "rev-vdW-DF2": -0.84, "HSE06": -0.7}, {"member": "3.5 per nm², or 2/3 for each (1×1) cell of the unreconstructed face", "note": "Back bonds broken in the cell: 5 (2 of them to the starting surface's bridging OH, NHₓ or F). Added atoms that lie beneath a neighbour, other than H on N, O or a halogen: 0. Atoms other than H, N, O, S and halogens that lie over 1.2 Å from the starting places that they best match: 1 Ti (up to 3.2 Å). Still whole: 0 of the 4 HF. Formed, and still on the surface: 1 H₃O⁺.", "r²SCAN+rVV10": -0.95, "RPBE": -0.52, "rev-vdW-DF2": -0.83, "HSE06": -0.75}, {"member": "5.2 per nm², or 1 for each (1×1) cell of the unreconstructed face", "note": "Back bonds broken in the cell: 18 (5 of them to the starting surface's bridging OH, NHₓ or F). Added atoms that lie beneath a neighbour, other than H on N, O or a halogen: 0. Atoms other than H, N, O, S and halogens that lie over 1.2 Å from the starting places that they best match: 3 Ti (up to 5.7 Å; 2 lifted by over 1.5 Å, and at most 3.6). Still whole: 0 of the 6 HF. New bonds among the surface's own atoms: 4 Ti–O and 4 Ti–F. These changes count from the rearranged start. Of the back bonds of the surface as it was first made it breaks fewer (16), so some may only undo that rearrangement. Formed, and still on the surface: 2 H₂O (2 bonded to an atom of the surface).", "r²SCAN+rVV10": -1.01, "RPBE": -0.62, "rev-vdW-DF2": -0.86, "HSE06": -0.86}, {"member": "7.0 per nm², or 4/3 for each (1×1) cell of the unreconstructed face", "note": "Back bonds broken in the cell: 19 (4 of them to the starting surface's bridging OH, NHₓ or F). Added atoms that lie beneath a neighbour, other than H on N, O or a halogen: 1. Atoms other than H, N, O, S and halogens that lie over 1.2 Å from the starting places that they best match: 2 Ti (up to 5.7 Å; 2 lifted by over 1.5 Å, and at most 3.5). Still whole: 0 of the 8 HF. New bonds among the surface's own atoms: 3 Ti–O and 4 Ti–F. Formed, and still on the surface: 3 H₂O (3 bonded to an atom of the surface).", "r²SCAN+rVV10": -0.94, "RPBE": -0.6, "rev-vdW-DF2": -0.82, "HSE06": -0.77}], "agreement": {"margin": 0.03, "all methods": {"on_each_member's_sign": {"agree": 5, "disagree": 0}, "on_each_pair's_order": {"agree": 0, "disagree": 4, "too_close_to_tell": 6}}, "RPBE against r²SCAN+rVV10": {"on_each_member's_sign": {"agree": 5, "disagree": 0}, "on_each_pair's_order": {"agree": 2, "disagree": 4, "too_close_to_tell": 4}, "mean_difference": 0.482, "mean_absolute_difference_as_percent_of_the_mean_size": 49.0, "mean_absolute_difference_in_changes_between_members_as_percent_of_their_mean_size": 333.3}, "rev-vdW-DF2 against r²SCAN+rVV10": {"on_each_member's_sign": {"agree": 5, "disagree": 0}, "on_each_pair's_order": {"agree": 1, "disagree": 0, "too_close_to_tell": 9}, "mean_difference": 0.148, "mean_absolute_difference_as_percent_of_the_mean_size": 15.0, "mean_absolute_difference_in_changes_between_members_as_percent_of_their_mean_size": 83.3}, "HSE06 against r²SCAN+rVV10": {"on_each_member's_sign": {"agree": 5, "disagree": 0}, "on_each_pair's_order": {"agree": 3, "disagree": 3, "too_close_to_tell": 4}, "mean_difference": 0.232, "mean_absolute_difference_as_percent_of_the_mean_size": 23.6, "mean_absolute_difference_in_changes_between_members_as_percent_of_their_mean_size": 183.3}}}, {"quantity": "the rise of the vacuum level over the slab's inside, in eV", "methods_and_checks": [{"for": ["0.9 per nm², or 1/6 for each (1×1) cell of the unreconstructed face"], "about": "r²SCAN+rVV10, on the lowest structures that a search on learned potentials and DFT's relaxations found. A mean or a change counts from the starting surface. RPBE, rev-vdW-DF2 and HSE06 are single points on the r²SCAN+rVV10 structures and lattice, and of those only rev-vdW-DF2 has dispersion. The cell keeps the untreated lattice, so a modified layer can be strained. Energies have no zero-point, thermal or spin–orbit terms, and none is a barrier. These values haven't been checked against measurements. The starting surface is a rearranged form, which a search with nothing added found below the surface as it was first made."}, {"for": ["1.7 per nm², or 1/3 for each (1×1) cell of the unreconstructed face", "3.5 per nm², or 2/3 for each (1×1) cell of the unreconstructed face", "5.2 per nm², or 1 for each (1×1) cell of the unreconstructed face", "7.0 per nm², or 4/3 for each (1×1) cell of the unreconstructed face"], "about": "r²SCAN+rVV10, on the lowest structures that a search on learned potentials and DFT's relaxations found. A mean or a change counts from the starting surface. RPBE, rev-vdW-DF2 and HSE06 are single points on the r²SCAN+rVV10 structures and lattice, and of those only rev-vdW-DF2 has dispersion. The cell keeps the untreated lattice, so a modified layer can be strained. Energies have no zero-point, thermal or spin–orbit terms, and none is a barrier. These values haven't been checked against measurements. The starting surface is a rearranged form, which a search with nothing added found below the surface as it was first made. A rebuilt layer's shift of levels depends on the structure that its search ended in, which all the methods share. In 76 such layers a second search moved it by a mean 22% (0.24 eV) in r²SCAN+rVV10, and by up to 2 eV, with a change of sign. It moved 78 plain overlayers' shifts by a mean 4%, and seven of those by 0.05 to 0.5 eV."}], "members": [{"member": "0.9 per nm², or 1/6 for each (1×1) cell of the unreconstructed face", "r²SCAN+rVV10": -0.06, "RPBE": -0.05, "rev-vdW-DF2": -0.06, "HSE06": -0.05}, {"member": "1.7 per nm², or 1/3 for each (1×1) cell of the unreconstructed face", "r²SCAN+rVV10": -0.44, "RPBE": -0.39, "rev-vdW-DF2": -0.39, "HSE06": -0.5}, {"member": "3.5 per nm², or 2/3 for each (1×1) cell of the unreconstructed face", "r²SCAN+rVV10": -0.48, "RPBE": -0.47, "rev-vdW-DF2": -0.48, "HSE06": -0.48}, {"member": "5.2 per nm², or 1 for each (1×1) cell of the unreconstructed face", "r²SCAN+rVV10": -0.03, "RPBE": -0.04, "rev-vdW-DF2": -0.06, "HSE06": 0.01}, {"member": "7.0 per nm², or 4/3 for each (1×1) cell of the unreconstructed face", "r²SCAN+rVV10": -0.4, "RPBE": -0.36, "rev-vdW-DF2": -0.37, "HSE06": -0.42}], "agreement": {"margin": 0.03, "all methods": {"on_each_member's_sign": {"agree": 4, "disagree": 0, "too_close_to_tell": 1}, "on_each_pair's_order": {"agree": 7, "disagree": 0, "too_close_to_tell": 3}}, "RPBE against r²SCAN+rVV10": {"on_each_member's_sign": {"agree": 4, "disagree": 0, "too_close_to_tell": 1}, "on_each_pair's_order": {"agree": 8, "disagree": 0, "too_close_to_tell": 2}, "mean_difference": 0.02, "mean_absolute_difference_as_percent_of_the_mean_size": 8.5, "mean_absolute_difference_in_changes_between_members_as_percent_of_their_mean_size": 11.7}, "rev-vdW-DF2 against r²SCAN+rVV10": {"on_each_member's_sign": {"agree": 4, "disagree": 0, "too_close_to_tell": 1}, "on_each_pair's_order": {"agree": 8, "disagree": 0, "too_close_to_tell": 2}, "mean_difference": 0.01, "mean_absolute_difference_as_percent_of_the_mean_size": 7.8, "mean_absolute_difference_in_changes_between_members_as_percent_of_their_mean_size": 14.8}, "HSE06 against r²SCAN+rVV10": {"on_each_member's_sign": {"agree": 4, "disagree": 0, "too_close_to_tell": 1}, "on_each_pair's_order": {"agree": 8, "disagree": 0, "too_close_to_tell": 2}, "mean_difference": -0.006, "mean_absolute_difference_as_percent_of_the_mean_size": 9.2, "mean_absolute_difference_in_changes_between_members_as_percent_of_their_mean_size": 18.0}}}, {"quantity": "the energy to take off TiF₄(g), in eV", "methods_and_checks": ["r²SCAN+rVV10. Each value is one local removal from the lowest structure that a search found, with ligands from within 5 Å. What stays behind was only relaxed, so a value is an upper bound, and can jump by several eV between members with the atom that was within reach and how well its hole heals. All the methods share those structures, so their agreement doesn't make such a jump a trend in etching. None has been checked against a measurement. RPBE, rev-vdW-DF2 and HSE06 are single points on the r²SCAN+rVV10 structures and lattice, and of those only rev-vdW-DF2 has dispersion. The cell keeps the untreated lattice, so a modified layer can be strained. Energies have no zero-point, thermal or spin–orbit terms, and none is a barrier."], "members": [{"member": "0.9 per nm², or 1/6 for each (1×1) cell of the unreconstructed face", "note": "Bonds cut: 4 Ti–O and 3 Ti–F. It had 2 of its 4 ligands, and took 2 from other atoms.", "r²SCAN+rVV10": 2.97, "RPBE": 0.18, "rev-vdW-DF2": 2.2, "HSE06": 1.67}, {"member": "1.7 per nm², or 1/3 for each (1×1) cell of the unreconstructed face", "note": "Bonds cut: 4 Ti–F and 1 Ti–O. It had 4 of its 4 ligands already.", "r²SCAN+rVV10": 2.68, "RPBE": 0.3, "rev-vdW-DF2": 1.99, "HSE06": 1.62}, {"member": "3.5 per nm², or 2/3 for each (1×1) cell of the unreconstructed face", "note": "Bonds cut: 2 Ti–F. It had 4 of its 4 ligands already.", "r²SCAN+rVV10": 1.5, "RPBE": 0.1, "rev-vdW-DF2": 1.09, "HSE06": 0.83}, {"member": "5.2 per nm², or 1 for each (1×1) cell of the unreconstructed face", "note": "Bonds cut: 2 Ti–F and 1 Ti–O. It had 4 of its 4 ligands already.", "r²SCAN+rVV10": 1.42, "RPBE": 0.03, "rev-vdW-DF2": 0.97, "HSE06": 0.79}, {"member": "7.0 per nm², or 4/3 for each (1×1) cell of the unreconstructed face", "note": "Bonds cut: 1 Ti–O and 2 Ti–F. It had 4 of its 4 ligands already.", "r²SCAN+rVV10": 1.52, "RPBE": 0.03, "rev-vdW-DF2": 1.06, "HSE06": 0.84}], "agreement": {"margin": 0.03, "all methods": {"on_each_member's_sign": {"agree": 3, "disagree": 0, "too_close_to_tell": 2}, "on_each_pair's_order": {"agree": 7, "disagree": 1, "too_close_to_tell": 2}}, "RPBE against r²SCAN+rVV10": {"on_each_member's_sign": {"agree": 3, "disagree": 0, "too_close_to_tell": 2}, "on_each_pair's_order": {"agree": 7, "disagree": 1, "too_close_to_tell": 2}, "mean_difference": -1.89, "mean_absolute_difference_as_percent_of_the_mean_size": 93.7, "mean_absolute_difference_in_changes_between_members_as_percent_of_their_mean_size": 88.3}, "rev-vdW-DF2 against r²SCAN+rVV10": {"on_each_member's_sign": {"agree": 5, "disagree": 0}, "on_each_pair's_order": {"agree": 9, "disagree": 0, "too_close_to_tell": 1}, "mean_difference": -0.556, "mean_absolute_difference_as_percent_of_the_mean_size": 27.6, "mean_absolute_difference_in_changes_between_members_as_percent_of_their_mean_size": 22.4}, "HSE06 against r²SCAN+rVV10": {"on_each_member's_sign": {"agree": 5, "disagree": 0}, "on_each_pair's_order": {"agree": 9, "disagree": 0, "too_close_to_tell": 1}, "mean_difference": -0.868, "mean_absolute_difference_as_percent_of_the_mean_size": 43.0, "mean_absolute_difference_in_changes_between_members_as_percent_of_their_mean_size": 40.4}}}, {"quantity": "the energy to take off H₂O(g), in eV", "methods_and_checks": ["r²SCAN+rVV10. Each value is one local removal from the lowest structure that a search found, with ligands from within 5 Å. What stays behind was only relaxed, so a value is an upper bound, and can jump by several eV between members with the atom that was within reach and how well its hole heals. All the methods share those structures, so their agreement doesn't make such a jump a trend in etching. None has been checked against a measurement. RPBE, rev-vdW-DF2 and HSE06 are single points on the r²SCAN+rVV10 structures and lattice, and of those only rev-vdW-DF2 has dispersion. The cell keeps the untreated lattice, so a modified layer can be strained. Energies have no zero-point, thermal or spin–orbit terms, and none is a barrier."], "members": [{"member": "1.7 per nm², or 1/3 for each (1×1) cell of the unreconstructed face", "note": "Bonds cut: 2 O–H and 3 Ti–O. It had none of its 2 ligands, and took 2 from other atoms. With the rest in its lowest known form it would be 0.70 eV in r²SCAN+rVV10.", "r²SCAN+rVV10": 1.9, "RPBE": 0.93, "rev-vdW-DF2": 1.68, "HSE06": 1.52}, {"member": "3.5 per nm², or 2/3 for each (1×1) cell of the unreconstructed face", "note": "Bonds cut: 1 O–H. It had 2 of its 2 ligands already.", "r²SCAN+rVV10": 1.31, "RPBE": 0.51, "rev-vdW-DF2": 1.15, "HSE06": 1.05}, {"member": "5.2 per nm², or 1 for each (1×1) cell of the unreconstructed face", "note": "Bonds cut: 1 Ti–O. It had 2 of its 2 ligands already.", "r²SCAN+rVV10": 1.36, "RPBE": 0.49, "rev-vdW-DF2": 1.12, "HSE06": 1.02}, {"member": "7.0 per nm², or 4/3 for each (1×1) cell of the unreconstructed face", "note": "Bonds cut: 1 Ti–O. It had 2 of its 2 ligands already.", "r²SCAN+rVV10": 1.34, "RPBE": 0.47, "rev-vdW-DF2": 1.1, "HSE06": 0.98}], "agreement": {"margin": 0.03, "all methods": {"on_each_member's_sign": {"agree": 4, "disagree": 0}, "on_each_pair's_order": {"agree": 3, "disagree": 0, "too_close_to_tell": 3}}, "RPBE against r²SCAN+rVV10": {"on_each_member's_sign": {"agree": 4, "disagree": 0}, "on_each_pair's_order": {"agree": 3, "disagree": 0, "too_close_to_tell": 3}, "mean_difference": -0.878, "mean_absolute_difference_as_percent_of_the_mean_size": 59.4, "mean_absolute_difference_in_changes_between_members_as_percent_of_their_mean_size": 28.5}, "rev-vdW-DF2 against r²SCAN+rVV10": {"on_each_member's_sign": {"agree": 4, "disagree": 0}, "on_each_pair's_order": {"agree": 3, "disagree": 0, "too_close_to_tell": 3}, "mean_difference": -0.215, "mean_absolute_difference_as_percent_of_the_mean_size": 14.6, "mean_absolute_difference_in_changes_between_members_as_percent_of_their_mean_size": 14.5}, "HSE06 against r²SCAN+rVV10": {"on_each_member's_sign": {"agree": 4, "disagree": 0}, "on_each_pair's_order": {"agree": 3, "disagree": 0, "too_close_to_tell": 3}, "mean_difference": -0.335, "mean_absolute_difference_as_percent_of_the_mean_size": 22.7, "mean_absolute_difference_in_changes_between_members_as_percent_of_their_mean_size": 21.2}}}]}